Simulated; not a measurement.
{"film": "amorphous Ga–Zn oxide (Ga:Zn = 1:1)", "defect": "an added H₂ molecule", "series": "H₂ molecules in amorphous Ga–Zn oxide (Ga:Zn = 1:1), from site to site", "method": "Plane-wave PAW DFT in our DFT code, at the one k-point (¼, ¼, ¼) and at the film's own fixed lattice. r²SCAN found the structures, with the middle of a smooth cutoff at 330 eV in the searches and then at 540 eV. HSE06, DD-PBE0 and HISS are single points at those structures, at 510 eV. DD-PBE0 has 1/ε∞ = 0.306 of exact exchange, by the film's calculated ε∞, and HISS is a double range-separated hybrid. An even number of electrons was relaxed without spin, and then tested for a lower magnetic state in r²SCAN, but in the hybrids only at saddles with a narrow gap. \"HSE06, relaxed\" is no single point, but has each structure converged again in HSE06. At each charge DFT relaxed starting structures about the site, and for a full shell that stayed there a learned potential proposed more. The lowest form at the site was taken, which needn't be the lowest in the cell. Where hops were searched, it then settled, step by step, into any lower minimum that it reaches with its electrons kept, either over less than 0.2 eV or, if that minimum is no hop away, by a way no higher than its lowest hop. Values are for the settled form unless they say otherwise. Only intact H₂ was searched, and a split pair may lie lower. Its turning is treated as a harmonic vibration, which is crude in a wide void. A hop moves an O or H by over 1.5 Å to another site, or changes what an H is bonded to. It keeps any trapped electrons at every minimum and saddle on its way, and in r²SCAN has a barrier back of at least 0.15 eV. Its barrier is r²SCAN's highest saddle over the start, with no zero-point energy or correction for images. Where it has several, those within 0.1 eV of that one were tested too, and some lower ones, as where its prefactor is large. Its rate adds the waiting time over any of them that lengthens the wait by a quarter or more in some method. An untested one may still be the slowest. A rate is along that one way, and counts no time in any minimum but the start. A hop's end may fall further. A single hop may be undone, so these aren't the activation energies of diffusion. Climbing-image nudged elastic bands (NEBs) ran towards the likeliest neighbouring minima. A saddle was sought at each hump, and any that converged was relaxed down both sides, until saddles, or NEBs with no hump, joined the two ends, or a few rounds had run. The lowest hops found are given, with each sort of end in turn. Rates are from harmonic transition-state theory with quantum modes and no thermal expansion, times Skodje and Truhlar's tunnelling factor for a parabolic barrier. A prefactor is one saddle's rate divided by exp(−barrier/kT), so it includes the zero-point energy, which the barrier leaves out. Every method's rate has r²SCAN's prefactor, in which any other mode within 15 cm⁻¹ of zero counts as 15. The modes are the whole cell's, at the lower cutoff. Structures and charges are r²SCAN's. In, Ga and Zn count as bonded to O within 2.65, 2.35 and 2.5 Å, and to H within 2.45, 2.2 and 2.25. A bond to O is broken or made if it passes that by 0.15 Å on both sides. Coordinates are in Å from the O, the vacant site, the H or the middle of two H.", "film's_making": "The film is modelled by 8 cubic, periodic and stoichiometric cells of 162 atoms, with no surface and no hydrogen of their own. A learned potential cooled each from a melt, at 10 K/ps from 1,900 to 700 K, at no pressure. r²SCAN relaxed the cells to zero pressure, though a cube keeps a shear stress of about 1 GPa, and aged them: it put a vacancy (neutral, and +2) or a proton at each O, or a hydride beside each metal atom, relaxed, undid that and relaxed again, and kept any form that was over 0.04 eV lower with no O–O or metal–metal bond. A wider search can still find lower ones. A sputtered or ALD film isn't made so, and its structure may differ.", "known_errors": "At 34 sites r²SCAN's search was repeated with twice the effort and another seed. Of their 50 lowest barriers, 37 stayed within 0.05 eV. The rest moved by a median of 24%, and three several-fold, mostly as the defect began in another form. At the full cutoff and with opposite finite differences, 12 hops' r²SCAN prefactors moved by 0.08 of a decade (root mean square; 20%), but the harmonic approximation itself wasn't tested. Converged again in cells eight times as large, in r²SCAN at the lower cutoff, 61 barriers moved by 0.10 eV (root mean square; 12% of their mean), and most where the defect rearranges the film widely. Nine more had saddles whose filled level lay over r²SCAN's conduction edge or within 0.3 eV of it, and at least four of those ionised. Even with their electrons kept at the defect, the nine fell by 25% on average (17% in HSE06 at those structures), and two by over 75%. At the same structures, 31 r²SCAN barriers differed in VASP by 0.05 eV (root mean square; 6%). Against the RPA at the same structures, 36 barriers of defects with H were on average 12% lower in r²SCAN, and 7 to 8% in HSE06 and DD-PBE0, while HISS's scattered by 12%. For 24 of bare vacancies, the root mean square difference was 5% in HSE06 and DD-PBE0, 10% in r²SCAN and 14% in HISS.", "lab_check": "We found no measured barrier or rate that is known to be this defect's, so these values are unchecked. Models of films' anneals and transistors' drift that were built on like calculations have missed their tests against measurements.", "cell": {"atoms": "Ga36 Zn36 O90", "side_Å": 12.66, "film's_density_g/cm³": 5.17}, "site": "cell 6, site 73, an O that was chosen beside its cell's widest void", "charges": [{"charge": "0", "start": {"hydrogen_is": "H₂", "hydrogen": [{"nearest_O_Å": 2.339, "other_H_Å": 0.748, "Bader_charge_e": -0.07}, {"nearest_O_Å": 2.077, "other_H_Å": 0.748, "Bader_charge_e": 0.04}]}, "search": "33 relaxations at neighbouring places, 30 NEBs and 31 saddles", "ionising": "It can give electrons to the conduction band, as it becomes two hydroxyls. In r²SCAN the lowest such way found has its top 2.61 eV over the start. That is only an upper bound, and has no rate, since the band lies well over its true edge at this k-point.", "hops": [{"hop": "H₂ moves to another place", "saddles_on_the_way": 1, "H_moves_Å": [4.26, 4.6], "film's_change": {"furthest_move": "O by 0.20 Å"}, "saddle": {"its_unstable_mode_moves_most": "H", "hydrogen": [{"nearest_O_Å": 1.93, "other_H_Å": 0.745, "Bader_charge_e": 0.04}, {"nearest_O_Å": 1.993, "its_metals": "Ga at 2.11 Å (4 O)", "other_H_Å": 0.745, "Bader_charge_e": -0.05}], "atoms_within_3.5_Å_of_the_moving_H_xyz": "H 0.00 0.00 0.00; H 0.30 -0.67 0.10; O -1.28 1.41 0.58; Ga -1.58 -0.31 1.36; O 0.39 1.13 -2.08; O 1.78 -1.63 -0.70; Ga -0.81 2.18 -1.02; Ga 1.65 -0.25 -1.92; O -0.22 -0.86 2.48; O -2.36 -1.66 0.37; Ga 0.72 -3.09 -1.15; O -0.56 -2.40 -2.31; O 2.41 2.39 0.03; Zn 2.99 -1.59 0.81", "imaginary_wavenumber_cm⁻¹": 288}, "end": {"hydrogen_is": "H₂", "hydrogen": [{"nearest_O_Å": 2.184, "other_H_Å": 0.749, "Bader_charge_e": 0.0}, {"nearest_O_Å": 2.133, "other_H_Å": 0.749, "Bader_charge_e": -0.02}]}, "end_over_the_start_eV": {"r²SCAN": 0.0, "HSE06": -0.02, "DD-PBE0": -0.03, "HISS": -0.04, "HSE06, relaxed": -0.02}, "barrier_eV": {"r²SCAN": 0.65, "HSE06": 0.64, "DD-PBE0": 0.65, "HISS": 0.66, "HSE06, relaxed": 0.64}, "barrier's_range_across_methods": {"eV": 0.02, "percent_of_their_mean": 3}, "zero-point_change_eV": 0.01, "rates": {"100 °C": {"prefactor_THz": 7.0, "log10_of_the_rate_per_second": {"r²SCAN": 4.1, "HSE06": 4.3, "DD-PBE0": 4.1, "HISS": 4.0, "HSE06, relaxed": 4.3}, "range_in_decades": 0.3, "H's_rate_over_D's": 1.3}, "250 °C": {"prefactor_THz": 8.0, "log10_of_the_rate_per_second": {"r²SCAN": 6.6, "HSE06": 6.8, "DD-PBE0": 6.7, "HISS": 6.6, "HSE06, relaxed": 6.8}, "range_in_decades": 0.2, "H's_rate_over_D's": 1.3}, "400 °C": {"prefactor_THz": 8.5, "log10_of_the_rate_per_second": {"r²SCAN": 8.1, "HSE06": 8.2, "DD-PBE0": 8.1, "HISS": 8.0, "HSE06, relaxed": 8.2}, "range_in_decades": 0.2, "H's_rate_over_D's": 1.3}}}, {"hop": "H₂ moves to another place", "saddles_on_the_way": 1, "H_moves_Å": [3.95, 3.23], "film's_change": {"furthest_move": "O by 0.16 Å"}, "saddle": {"its_unstable_mode_moves_most": "H", "hydrogen": [{"nearest_O_Å": 2.015, "its_metals": "Zn at 2.13 Å (4 O)", "other_H_Å": 0.754, "Bader_charge_e": -0.13}, {"nearest_O_Å": 1.786, "other_H_Å": 0.754, "Bader_charge_e": 0.1}], "atoms_within_3.5_Å_of_the_moving_H_xyz": "H 0.00 0.00 0.00; H 0.34 -0.60 -0.31; O -0.39 1.46 1.33; Zn -1.93 0.23 0.88; Ga 1.31 0.79 1.62; O -2.20 -0.51 -0.92; O 0.59 -1.72 -1.68; O 2.48 -0.25 0.51; Zn -1.25 -2.15 -1.30; Ga 2.87 0.75 -1.04; Zn -1.24 2.88 0.33; O 1.88 2.31 -1.05; Zn 0.74 -0.46 -3.10; O 0.98 -0.14 3.17; O -2.46 -1.13 2.14", "imaginary_wavenumber_cm⁻¹": 369}, "end": {"hydrogen_is": "H₂", "hydrogen": [{"nearest_O_Å": 2.4, "other_H_Å": 0.753, "Bader_charge_e": -0.05}, {"nearest_O_Å": 2.04, "other_H_Å": 0.753, "Bader_charge_e": 0.04}]}, "end_over_the_start_eV": {"r²SCAN": 0.01, "HSE06": 0.01, "DD-PBE0": 0.01, "HISS": -0.01, "HSE06, relaxed": 0.01}, "barrier_eV": {"r²SCAN": 0.71, "HSE06": 0.71, "DD-PBE0": 0.73, "HISS": 0.78, "HSE06, relaxed": 0.71}, "barrier's_range_across_methods": {"eV": 0.07, "percent_of_their_mean": 10}, "zero-point_change_eV": 0.01, "rates": {"100 °C": {"prefactor_THz": 4.3, "log10_of_the_rate_per_second": {"r²SCAN": 3.1, "HSE06": 3.0, "DD-PBE0": 2.8, "HISS": 2.1, "HSE06, relaxed": 3.0}, "range_in_decades": 1.0, "H's_rate_over_D's": 1.3}, "250 °C": {"prefactor_THz": 4.4, "log10_of_the_rate_per_second": {"r²SCAN": 5.8, "HSE06": 5.8, "DD-PBE0": 5.6, "HISS": 5.1, "HSE06, relaxed": 5.8}, "range_in_decades": 0.7, "H's_rate_over_D's": 1.4}, "400 °C": {"prefactor_THz": 4.4, "log10_of_the_rate_per_second": {"r²SCAN": 7.4, "HSE06": 7.3, "DD-PBE0": 7.2, "HISS": 6.8, "HSE06, relaxed": 7.3}, "range_in_decades": 0.5, "H's_rate_over_D's": 1.4}}}, {"hop": "from H₂ to one H on metal and a hydroxyl", "saddles_on_the_way": 2, "H_moves_Å": [0.99, 2.02], "film's_change": {"furthest_move": "O by 0.54 Å", "move_over_0.5_Å": "1 O"}, "saddle": {"its_unstable_mode_moves_most": "H", "hydrogen": [{"nearest_O_Å": 2.442, "its_metals": "Ga at 1.67 Å (4 O), Zn at 1.99 Å (4 O)", "other_H_Å": 2.233, "Bader_charge_e": -0.47}, {"nearest_O_Å": 1.243, "next_O_Å": 1.3, "between_those_O_Å": 2.54, "nearest_O's_metals": "Ga at 1.92 Å (4 O), Zn at 2.00 Å (4 O), Zn at 2.04 Å (4 O)", "other_H_Å": 2.233, "Bader_charge_e": 0.62}], "atoms_within_3.5_Å_of_the_moving_H_xyz": "H 0.00 0.00 0.00; O 0.24 -0.94 -0.77; O -0.32 0.99 0.78; H -0.96 -1.30 1.54; Ga 1.12 0.99 2.00; O 2.35 0.05 0.95; O -2.46 -0.22 -0.60; Zn -1.55 -1.91 -0.69; Zn 0.42 0.01 -2.52; Zn -2.22 0.22 1.29; Ga 1.53 -2.36 -0.71; Ga 2.68 1.07 -0.61; Zn -1.30 2.76 0.57; O 2.32 0.20 -2.15; O 1.72 2.65 -0.65", "imaginary_wavenumber_cm⁻¹": 1260}, "end": {"hydrogen_is": "one H on metal and a hydroxyl", "hydrogen": [{"nearest_O_Å": 2.449, "its_metals": "Ga at 1.71 Å (4 O), Zn at 1.95 Å (4 O)", "other_H_Å": 2.476, "Bader_charge_e": -0.48}, {"nearest_O_Å": 0.975, "next_O_Å": 2.35, "between_those_O_Å": 3.25, "nearest_O's_metals": "Ga at 1.94 Å (4 O), Zn at 2.04 Å (4 O), Zn at 2.25 Å (4 O)", "other_H_Å": 2.476, "Bader_charge_e": 0.61}]}, "end_over_the_start_eV": {"r²SCAN": 0.59, "HSE06": 0.56, "DD-PBE0": 0.59, "HISS": 0.69, "HSE06, relaxed": 0.56}, "barrier_eV": {"r²SCAN": 1.2, "HSE06": 1.21, "DD-PBE0": 1.3, "HISS": 1.49, "HSE06, relaxed": 1.21}, "barrier's_range_across_methods": {"eV": 0.29, "percent_of_their_mean": 23}, "zero-point_change_eV": -0.09, "rates": {"100 °C": {"prefactor_THz": 890.0, "log10_of_the_rate_per_second": {"r²SCAN": -1.3, "HSE06": -1.4, "DD-PBE0": -2.6, "HISS": -5.2, "HSE06, relaxed": -1.4}, "range_in_decades": 4.0, "H's_rate_over_D's": 5.2}, "250 °C": {"prefactor_THz": 190.0, "log10_of_the_rate_per_second": {"r²SCAN": 2.7, "HSE06": 2.6, "DD-PBE0": 1.8, "HISS": -0.1, "HSE06, relaxed": 2.6}, "range_in_decades": 2.8, "H's_rate_over_D's": 3.1}, "400 °C": {"prefactor_THz": 93.0, "log10_of_the_rate_per_second": {"r²SCAN": 5.0, "HSE06": 4.9, "DD-PBE0": 4.3, "HISS": 2.8, "HSE06, relaxed": 4.9}, "range_in_decades": 2.2, "H's_rate_over_D's": 2.5}}}]}], "note_on_the_runs": "A run of rough relaxations has up to four, with the time of all and the steps of the longest.", "run_times": ["rough r²SCAN relaxations of a search, in our DFT code, 9 runs (164 atoms): 103 to 1,251 s each on 4 vCPUs (AMD EPYC, Intel Xeon).", "rough r²SCAN bands, with their saddles and descents, in our DFT code, 18 runs (164 atoms): 436 to 1,706 s each on 8 vCPUs (AMD EPYC, Intel Xeon).", "rough r²SCAN bands, with their saddles and descents, in our DFT code, 12 runs (164 atoms): 239 to 8,540 s each on 4 vCPUs (AMD EPYC, Intel Xeon).", "r²SCAN saddle search and single point, in our DFT code, 4 runs (164 atoms): 266 to 624 s each on 8 vCPUs (AMD EPYC, Intel Xeon).", "single points in HSE06, DD-PBE0, HISS, with the search for lower states, in our DFT code, 6 runs (164 atoms): 43 to 68 s each on one H100.", "HSE06 saddle search and single point, in our DFT code, 3 runs (164 atoms): 26 to 27 s each on one H100.", "r²SCAN relaxation and single point, in our DFT code, 3 runs (164 atoms): 265 to 601 s each on 8 vCPUs (AMD EPYC, Intel Xeon).", "HSE06 relaxation and single point, in our DFT code, 3 runs (164 atoms): 25 to 35 s each on one H100.", "the whole cell's rough r²SCAN force constants, by finite differences, in our DFT code, 4 runs (164 atoms): 168 to 212 s each on one H100."]}